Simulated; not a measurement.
{"subject": "a clean grain boundary", "material": "TaN (WC type)", "boundary": "(50-51) twin boundary", "method": "Plane-wave PAW DFT in our DFT code, at 0 K, without vibrations or spin–orbit coupling. The cell is a periodic bicrystal of 96 atoms, with two equivalent boundaries about 12 Å apart. r²SCAN relaxed its atoms (to 0.01 eV/Å, from a shaken start in place of the program's test for saddles) and its third vector, with the other two held at r²SCAN's bulk lattice. The boundary's energy is the bicrystal's excess over the perfect crystal, on the same k-points in the plane. The work of separation is the energy to part one boundary into two faces in the same repeat, so it has no plastic work and no larger reconstruction. The faces are as the cut leaves them, and may keep part of the boundary. r²SCAN relaxed the faces on a coarser mesh, and their energy is on the bicrystal's. The values in PBEsol and RPBE are single points on r²SCAN's structures, scaled evenly to each method's own bulk volume. The bicrystal's mesh has 88 k-points, a Gaussian smearing of 0.15 eV is extrapolated to none, and the smooth cutoff's middle is 510 eV in r²SCAN, 480 eV in PBEsol and 480 eV in RPBE. The search for lower electronic states was on for these energies.", "search": "Potentials only proposed the structures. 3,438 trials, many with annealing, varied the grains' slide and the boundary's number of atoms, in repeats of up to 2 coincidence cells, at the crystal's own composition. Most ran on the learned potential NEP89, and the learned potential PET-MAD ranked the best. The first two searches, which were independent, did not end on the same energy. r²SCAN relaxed 3 candidates, and this is the lowest that ended soundly, or the simplest within 0.003 J/m² plus 0.7% of it. The cut is the weakest that the potential found among 78 flat and wavy ones.", "lab_check": "Our energies of conducting compounds' boundaries have no lab check, as we found no usable measurement.", "our_tests": "These are of samples from all our crystals. Of 62 boundaries searched again, about three times as long and from other seeds, 4 fell by 3 to 5% in energy and no other by over 1%. In 30, grains 1.7 times as thick changed the energy by 1.3% on average (at most 6.5%), and the excess volume by 0.03 Å (10% of its mean). Relaxing 13 again, with no symmetry and the program's own tolerances and test for saddles, left 12 within 0.5%, while one grain of the other transformed. On six, VASP's r²SCAN was within 3% of our DFT code's in the work of separation, and in the energy within 4%, or 0.003 J/m² for a twin of 0.02.", "doubts": ["Its work of separation is an upper bound, as a larger repeat or a further search may find a weaker cut.", "Some of these results are doubtful; see the notes after them."], "geometry": {"relation": "The upper grain is the lower one turned by 180° about the boundary's normal.", "disorientation_deg": 20, "lower_grain's_directions": {"x": "[1-210]", "y": "[1 0 -1 -10]"}, "r²SCAN_lattice_constants_A": [2.937, 2.937, 2.885], "in_series": ["twins by 180° on planes through [1-210], at 160° (twice the plane's angle to (0001))"]}, "boundary_energy_J_m2": {"r²SCAN": 2.638, "PBEsol": 2.631, "RPBE": 2.279}, "work_of_separation_J_m2": {"r²SCAN": 3.76, "PBEsol": 4.02, "RPBE": 2.88}, "agreement": "The methods agree on the sign of the boundary's energy, and span 14% of r²SCAN's value. The methods agree on the sign of the work of separation, and span 30% of r²SCAN's value.", "r²SCAN_plain_faces": {"about": "r²SCAN relaxed the perfect crystal's slab, 14 Å thick or more and in its smallest repeat, at the flat cut on this plane that the potential found weakest. Where the grains' planes differ, it's the mean of their two slabs. They weren't rebuilt, and here lie well above the faces that the boundary's own cut leaves. The work to those faces is the work of that cleaving less the boundary's energy.", "work_of_cleaving_the_perfect_crystal_J_m2": 7.08, "work_of_separation_to_those_faces_J_m2": 4.44}, "r²SCAN_form": {"about": "A bond joins unlike atoms within 2.78 Å, so any between like atoms go uncounted. An atom is disturbed if its nearest shells, of twelve or more atoms, lie, as a root mean square, over a tenth of the shortest bond from their places in either grain. A hole's radius is the distance from its middle to the nearest nucleus. Counts are for one boundary.", "excess_volume_A3_per_A2": 0.4, "repeat_in_coincidence_cells": 1, "repeat's_area_A2": 43.0, "the_boundary's_plane_is": "no mirror or glide plane", "disturbed_atoms_per_nm2": 48.8, "net_bonds_missing_per_nm2": 11.6, "bonds_cut_in_separation_per_nm2": 23.3, "shortest_distances_A": {"bicrystal": {"N–N": 2.58, "N–Ta": 2.07, "Ta–Ta": 2.79}, "bulk": {"N–N": 2.88, "N–Ta": 2.23, "Ta–Ta": 2.88}}, "roomiest_hole's_radius_A": {"bicrystal": 2.11, "bulk": 1.84}}, "r²SCAN_sites": {"about": "The 12 most disturbed of the boundary's unlike sites, and then the bulk's.", "columns": ["element", "height_over_the_boundary_A", "in_each_repeat", "bonds", "shortest_bond_A", "mean_bond_A", "voronoi_volume_A3", "bader_charge_e"], "rows": [["Ta", -0.29, 1, 5, 2.16, 2.37, 14.0, 1.36], ["N", 0.05, 1, 5, 2.12, 2.23, 12.1, -1.62], ["N", -0.65, 1, 5, 2.07, 2.15, 10.7, -1.64], ["Ta", -1.47, 1, 6, 2.12, 2.19, 10.5, 1.88], ["N", 0.21, 1, 6, 2.24, 2.32, 11.7, -1.64], ["Ta", 1.27, 1, 5, 2.07, 2.26, 12.8, 1.51], ["N", -2.16, 1, 5, 2.12, 2.15, 11.1, -1.67], ["N", 1.73, 1, 6, 2.2, 2.35, 12.5, -1.69], ["N", -1.71, 1, 5, 2.1, 2.13, 11.1, -1.69], ["Ta", -1.69, 1, 7, 2.24, 2.32, 11.2, 1.92], ["Ta", 2.12, 1, 4, 2.08, 2.15, 12.2, 1.34], ["Ta", 0.97, 1, 6, 2.13, 2.23, 10.8, 1.82], ["Ta", "bulk", null, 6, 2.23, 2.23, 10.8, 1.66], ["N", "bulk", null, 6, 2.23, 2.23, 10.8, -1.66]]}, "r²SCAN_other_forms": [{"repeat_in_coincidence_cells": 1, "boundary_energy_J_m2": 2.776, "excess_volume_A3_per_A2": 0.4}, {"repeat_in_coincidence_cells": 1, "boundary_energy_J_m2": 2.924, "excess_volume_A3_per_A2": 0.52}], "r²SCAN_structure": {"about": "The relaxed bicrystal, in Cartesian Å. One boundary lies at z = 12.42, and the other at about 0.", "cell": [[2.937, 0.0, 0.0], [-1.468, 14.646, 0.0], [0.0, 0.0, 24.833]], "atoms": ["N 1.47 0.08 0.05", "N 0.00 11.82 0.21", "Ta 1.47 13.33 0.97", "Ta 1.47 10.39 1.27", "N 0.00 6.06 1.35", "N 0.00 2.86 1.73", "Ta 1.47 7.49 2.12", "Ta 1.47 4.58 2.21", "N 0.00 0.14 2.53", "N 1.47 12.00 2.83", "Ta 1.47 1.68 2.88", "N 1.47 9.19 3.32", "Ta 0.00 13.55 3.48", "N 1.47 6.22 3.86", "Ta 0.00 10.71 3.87", "N 1.47 3.41 4.27", "Ta 0.00 7.86 4.47", "Ta 0.00 4.97 4.87", "N 1.47 0.63 4.88", "N 0.00 12.41 5.35", "Ta 0.00 2.17 5.44", "N 0.00 9.58 5.82", "Ta 1.47 13.99 5.96", "N 0.00 6.68 6.33", "Ta 1.47 11.14 6.40", "N 0.00 3.85 6.88", "Ta 1.47 8.28 6.90", "N 0.00 1.07 7.40", "Ta 1.47 5.42 7.42", "N 1.47 12.84 7.82", "Ta 1.47 2.60 8.04", "N 1.47 10.03 8.27", "Ta 0.00 14.40 8.44", "N 1.47 7.18 8.80", "Ta 0.00 11.59 8.91", "Ta 0.00 8.78 9.35", "N 1.47 4.28 9.44", "Ta 0.00 5.91 9.89", "N 1.47 1.47 9.98", "N 0.00 13.22 10.26", "N 0.00 10.50 10.71", "Ta 0.00 3.00 10.72", "Ta 1.47 14.62 10.95", "N 0.00 7.81 11.26", "N 0.00 5.03 11.76", "Ta 1.47 9.46 11.79", "Ta 0.00 12.13 12.13", "Ta 1.47 6.54 12.25", "N 0.00 14.56 12.47", "N 1.47 2.83 12.63", "Ta 0.00 1.31 13.39", "Ta 0.00 4.26 13.69", "N 1.47 8.58 13.77", "N 1.47 11.79 14.15", "Ta 0.00 7.16 14.53", "Ta 0.00 10.07 14.63", "N 1.47 14.51 14.95", "N 0.00 2.65 15.24", "Ta 0.00 12.96 15.30", "N 0.00 5.46 15.74", "Ta 1.47 1.10 15.90", "N 0.00 8.42 16.28", "Ta 1.47 3.93 16.29", "N 0.00 11.24 16.69", "Ta 1.47 6.79 16.89", "Ta 1.47 9.68 17.29", "N 0.00 14.02 17.29", "N 1.47 2.24 17.77", "Ta 1.47 12.48 17.85", "N 1.47 5.06 18.23", "Ta 0.00 0.66 18.37", "N 1.47 7.96 18.75", "Ta 0.00 3.50 18.81", "N 1.47 10.80 19.29", "Ta 0.00 6.36 19.31", "N 1.47 13.58 19.82", "Ta 0.00 9.23 19.83", "N 0.00 1.81 20.23", "Ta 0.00 12.05 20.45", "N 0.00 4.61 20.69", "Ta 1.47 0.24 20.85", "N 0.00 7.47 21.22", "Ta 1.47 3.05 21.33", "Ta 1.47 5.86 21.77", "N 0.00 10.37 21.86", "Ta 1.47 8.74 22.30", "N 0.00 13.18 22.40", "N 1.47 1.43 22.68", "N 1.47 4.15 23.13", "Ta 1.47 11.65 23.14", "Ta 0.00 0.03 23.36", "N 1.47 6.83 23.68", "N 1.47 9.62 24.18", "Ta 0.00 5.19 24.21", "Ta 1.47 2.51 24.54", "Ta 0.00 8.11 24.67"]}, "notes_on_the_results": {"doubts": ["Few or none of the search's random starts led straight to this form, so a lower one may well exist.", "In r²SCAN, PBEsol and RPBE the cleaved cell is spin-polarised."]}, "run_times": ["search for the boundary's low forms, on the learned potential NEP89 (in LAMMPS) and the learned potential PET-MAD, 4 runs: 1,017 to 1,486 s each on 16 vCPUs (AMD EPYC).", "r²SCAN relaxation of the bulk, in our DFT code (2 atoms): 33 s on 16 vCPUs (AMD EPYC).", "r²SCAN relaxation of one form of the boundary, with single points of it and of the perfect crystal, in our DFT code, 3 runs (96 atoms): 1,386 to 1,601 s each on 16 vCPUs (AMD EPYC 9755, Intel Xeon 6975P-C).", "r²SCAN single points of the bicrystal and the perfect crystal, in our DFT code, in which at least one calculation stopped for want of memory: 2,608 s on 16 vCPUs (Intel Xeon).", "r²SCAN single points of the bicrystal and the perfect crystal, in our DFT code (96 atoms): 4,542 s on 32 vCPUs (AMD EPYC 9755).", "search for the weakest cut, on the learned potential PET-MAD (96 atoms): 154 s on 16 vCPUs (AMD EPYC).", "r²SCAN relaxation and single point of the cleaved cell, in our DFT code (96 atoms): 24,807 s on 32 vCPUs (Intel Xeon).", "PBEsol relaxation of the bulk, in our DFT code (2 atoms): 27 s on 16 vCPUs (AMD EPYC).", "PBEsol single points of the bicrystal and the perfect crystal, in our DFT code (96 atoms): 80 s on one H100.", "PBEsol single point of the cleaved cell, in our DFT code (96 atoms): 137 s on one H100.", "RPBE relaxation of the bulk, in our DFT code (2 atoms): 26 s on 16 vCPUs (AMD EPYC).", "RPBE single points of the bicrystal and the perfect crystal, in our DFT code (50 atoms): 73 s on one H100.", "RPBE single point of the cleaved cell, in our DFT code (96 atoms): 120 s on one H100.", "r²SCAN single points of the bicrystal and the perfect crystal, in our DFT code, 2 runs (96 atoms): 157 to 202 s each on one H100.", "search for the perfect crystal's weakest flat cut, on the learned potential PET-MAD (56 atoms): 34 s on 8 vCPUs (AMD EPYC).", "r²SCAN relaxation and single point of the cleaved cell, in our DFT code (56 atoms): 362 s on one H100."]}